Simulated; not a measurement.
{"film": "amorphous In–Ga–Zn oxide (In:Ga:Zn = 1:3:6)", "defect": "an oxygen vacancy", "series": "Oxygen vacancies in amorphous In–Ga–Zn oxide (In:Ga:Zn = 1:3:6), from site to site", "method": "Plane-wave PAW DFT in our DFT code, at the one k-point (¼, ¼, ¼) and at the film's own fixed lattice. r²SCAN found the structures, with the middle of a smooth cutoff at 330 eV in the searches and then at 540 eV. HSE06, DD-PBE0 and HISS are single points at those structures, at 510 eV. DD-PBE0 has 1/ε∞ = 0.288 of exact exchange, by the film's calculated ε∞, and HISS is a double range-separated hybrid. An even number of electrons was relaxed without spin, and then tested for a lower magnetic state in r²SCAN, but in the hybrids only at saddles with a narrow gap. \"HSE06, relaxed\" is no single point, but has each structure converged again in HSE06. At each charge DFT relaxed starting structures about the site, and for a full shell that stayed there a learned potential proposed more. The lowest form at the site was taken, which needn't be the lowest in the cell. Where hops were searched, it then settled, step by step, into any lower minimum that it reaches with its electrons kept, either over less than 0.2 eV or, if that minimum is no hop away, by a way no higher than its lowest hop. Values are for the settled form unless they say otherwise. A vacancy lies at that O site of the perfect film which is left over when all O are matched to those by the least movement, so it can move while trapped electrons stay on some of the same metals. An ionised one often settles at another site, and its main level then includes that move. Annealing, which wasn't done, would let an ionised one find lower sites and the glass close up further about it, and so raise its levels. A hop moves an O or H by over 1.5 Å to another site, or changes what an H is bonded to. It keeps any trapped electrons at every minimum and saddle on its way, and in r²SCAN has a barrier back of at least 0.15 eV. Its barrier is r²SCAN's highest saddle over the start, with no zero-point energy or correction for images. Where it has several, those within 0.1 eV of that one were tested too, and some lower ones, as where its prefactor is large. Its rate adds the waiting time over any of them that lengthens the wait by a quarter or more in some method. An untested one may still be the slowest. A rate is along that one way, and counts no time in any minimum but the start. A hop's end may fall further. A single hop may be undone, so these aren't the activation energies of diffusion. Climbing-image nudged elastic bands (NEBs) ran towards the likeliest neighbouring minima. A saddle was sought at each hump, and any that converged was relaxed down both sides, until saddles, or NEBs with no hump, joined the two ends, or a few rounds had run. The lowest hops found are given, with each sort of end in turn. Rates are from harmonic transition-state theory with quantum modes and no thermal expansion, times Skodje and Truhlar's tunnelling factor for a parabolic barrier. A prefactor is one saddle's rate divided by exp(−barrier/kT), so it includes the zero-point energy, which the barrier leaves out. Every method's rate has r²SCAN's prefactor, in which any other mode within 15 cm⁻¹ of zero counts as 15. The modes are the whole cell's, at the lower cutoff. Structures and charges are r²SCAN's. In, Ga and Zn count as bonded to O within 2.65, 2.35 and 2.5 Å, and to H within 2.45, 2.2 and 2.25. A bond to O is broken or made if it passes that by 0.15 Å on both sides. Coordinates are in Å from the O, the vacant site, the H or the middle of two H.", "film's_making": "The film is modelled by 8 cubic, periodic and stoichiometric cells of 154 atoms, with no surface and no hydrogen of their own. A learned potential cooled each from a melt, at 10 K/ps from 1,900 to 700 K, at no pressure. r²SCAN relaxed the cells to zero pressure, though a cube keeps a shear stress of about 1 GPa, and aged them: it put a vacancy (neutral, and +2) or a proton at each O, or a hydride beside each metal atom, relaxed, undid that and relaxed again, and kept any form that was over 0.04 eV lower with no O–O or metal–metal bond. A wider search can still find lower ones. A sputtered or ALD film isn't made so, and its structure may differ.", "known_errors": "At 34 sites r²SCAN's search was repeated with twice the effort and another seed. Of their 50 lowest barriers, 37 stayed within 0.05 eV. The rest moved by a median of 24%, and three several-fold, mostly as the defect began in another form. At the full cutoff and with opposite finite differences, 12 hops' r²SCAN prefactors moved by 0.08 of a decade (root mean square; 20%), but the harmonic approximation itself wasn't tested. Converged again in cells eight times as large, in r²SCAN at the lower cutoff, 61 barriers moved by 0.10 eV (root mean square; 12% of their mean), and most where the defect rearranges the film widely. Nine more had saddles whose filled level lay over r²SCAN's conduction edge or within 0.3 eV of it, and at least four of those ionised. Even with their electrons kept at the defect, the nine fell by 25% on average (17% in HSE06 at those structures), and two by over 75%. At the same structures, 31 r²SCAN barriers differed in VASP by 0.05 eV (root mean square; 6%). Against the RPA at the same structures, 36 barriers of defects with H were on average 12% lower in r²SCAN, and 7 to 8% in HSE06 and DD-PBE0, while HISS's scattered by 12%. For 24 of bare vacancies, the root mean square difference was 5% in HSE06 and DD-PBE0, 10% in r²SCAN and 14% in HISS. ", "lab_check": "We found no measured barrier or rate that is known to be this defect's, so these values are unchecked. Models of films' anneals and transistors' drift that were built on like calculations have missed their tests against measurements.", "cell": {"atoms": "In7 Ga21 Zn42 O84", "side_Å": 12.53, "film's_density_g/cm³": 5.44}, "site": "cell 3, site 120 (GaZn3), an O that was chosen at random, apart from its cell's others", "charges": [{"charge": "+2", "start": {"vacant_O_site_in_the_perfect_film": {"its_metals_(and_how_many_O_each_has)": "Ga at 1.84 Å (4 O), Zn at 1.99 Å (5 O), Zn at 2.01 Å (4 O), Zn at 2.07 Å (4 O)", "Bader_charge_e": -1.31, "electron's_potential_energy_over_the_mean_at_O_eV": -0.13}}, "search": "12 relaxations at neighbouring places, 27 NEBs and 27 saddles", "hops": [{"hop": "the vacancy moves", "saddles_on_the_way": 3, "at_the_highest": "a rearrangement on the way", "film's_change": {"furthest_move": "O by 2.33 Å", "move_over_0.5_Å": "3 O, 1 Ga and 3 Zn", "bonds_broken": "1 In–O, 1 Ga–O and 4 Zn–O", "bonds_made": "1 Ga–O and 3 Zn–O"}, "saddle": {"its_unstable_mode_moves_most": "Ga", "moving_O's_metals": "Zn at 1.96 Å (4 O), Zn at 1.97 Å (4 O), Zn at 1.99 Å (4 O)", "atoms_within_3.5_Å_of_the_moving_O_xyz": "O 0.00 0.00 0.00; Zn -0.46 -1.13 -1.54; Zn 1.79 -0.76 0.32; Zn -1.18 -0.16 1.60; Ga 0.55 2.47 -0.24; O 1.69 -0.49 2.37; O 1.65 2.20 1.21; O -0.65 1.46 2.57; O -2.68 -0.84 -1.49; O 1.11 2.24 -1.96; O 0.73 -0.70 -3.05; Ga 1.18 1.28 2.79; O -3.08 -0.13 1.33; O 1.90 -2.79 -0.51", "imaginary_wavenumber_cm⁻¹": 119}, "end": {"metals_about_the_emptied_site": "InGaZn2"}, "end_over_the_start_eV": {"r²SCAN": 0.01, "HSE06": -0.04, "DD-PBE0": -0.08, "HISS": -0.15, "HSE06, relaxed": -0.04}, "barrier_eV": {"r²SCAN": 0.54, "HSE06": 0.62, "DD-PBE0": 0.66, "HISS": 0.75, "HSE06, relaxed": 0.62}, "barrier's_range_across_methods": {"eV": 0.21, "percent_of_their_mean": 32}, "zero-point_change_eV": -0.04, "other_saddles_that_slow_it": [{"over_r²SCAN's_highest_eV": {"r²SCAN": -0.03, "HSE06": -0.06, "DD-PBE0": -0.11, "HISS": -0.2}, "imaginary_wavenumber_cm⁻¹": 88, "zero-point_change_eV": 0.01, "prefactor_THz": {"100 °C": 0.58, "250 °C": 0.6, "400 °C": 0.6}}], "rates": {"100 °C": {"prefactor_THz": 13.0, "log10_of_the_rate_per_second": {"r²SCAN": 4.8, "HSE06": 4.2, "DD-PBE0": 4.0, "HISS": 2.9, "HSE06, relaxed": 4.1}, "range_in_decades": 1.8}, "250 °C": {"prefactor_THz": 11.0, "log10_of_the_rate_per_second": {"r²SCAN": 6.8, "HSE06": 6.4, "DD-PBE0": 6.3, "HISS": 5.7, "HSE06, relaxed": 6.3}, "range_in_decades": 1.1}, "400 °C": {"prefactor_THz": 9.9, "log10_of_the_rate_per_second": {"r²SCAN": 7.9, "HSE06": 7.6, "DD-PBE0": 7.5, "HISS": 7.2, "HSE06, relaxed": 7.5}, "range_in_decades": 0.7}}, "notes": ["Its rates count the other saddle given too, while the barrier and the prefactor beside them are those of r²SCAN's highest alone. A height over it is from single points at both saddles, as the search left them, with spin tested only at a narrow gap. Relaxed HSE06 takes HSE06's."]}, {"hop": "the vacancy moves", "saddles_on_the_way": 1, "film's_change": {"furthest_move": "O by 2.54 Å", "move_over_0.5_Å": "4 O, 6 Zn and 1 Ga", "bonds_broken": "1 In–O, 3 Ga–O and 5 Zn–O", "bonds_made": "1 Ga–O and 5 Zn–O"}, "saddle": {"its_unstable_mode_moves_most": "O", "moving_O's_metals": "Zn at 1.80 Å (4 O), Zn at 1.89 Å (3 O), Zn at 1.99 Å (4 O)", "atoms_within_3.5_Å_of_the_moving_O_xyz": "O 0.00 0.00 0.00; Zn 0.07 1.78 0.24; Zn 0.09 -0.92 -1.65; Zn 1.03 -1.18 1.22; O -0.78 -2.47 -1.16; O -0.61 -2.05 1.87; Ga -2.91 0.21 0.48; O -2.15 0.53 2.05; O 0.92 -0.08 -3.08; O 1.89 2.59 0.16; O 2.45 -2.16 0.36; O 1.76 -0.17 2.79; Ga -1.15 -3.14 0.50", "imaginary_wavenumber_cm⁻¹": 79}, "end": {"metals_about_the_emptied_site": "GaZn3"}, "end_over_the_start_eV": {"r²SCAN": 0.03, "HSE06": 0.08, "DD-PBE0": 0.08, "HISS": 0.13, "HSE06, relaxed": 0.07}, "barrier_eV": {"r²SCAN": 1.05, "HSE06": 1.11, "DD-PBE0": 1.14, "HISS": 1.22, "HSE06, relaxed": 1.11}, "barrier's_range_across_methods": {"eV": 0.17, "percent_of_their_mean": 15}, "zero-point_change_eV": -0.02, "rates": {"100 °C": {"prefactor_THz": 66.0, "log10_of_the_rate_per_second": {"r²SCAN": -0.3, "HSE06": -1.1, "DD-PBE0": -1.6, "HISS": -2.6, "HSE06, relaxed": -1.1}, "range_in_decades": 2.3}, "250 °C": {"prefactor_THz": 65.0, "log10_of_the_rate_per_second": {"r²SCAN": 3.7, "HSE06": 3.1, "DD-PBE0": 2.8, "HISS": 2.1, "HSE06, relaxed": 3.2}, "range_in_decades": 1.6}, "400 °C": {"prefactor_THz": 64.0, "log10_of_the_rate_per_second": {"r²SCAN": 6.0, "HSE06": 5.5, "DD-PBE0": 5.3, "HISS": 4.7, "HSE06, relaxed": 5.5}, "range_in_decades": 1.3}}}, {"hop": "the vacancy moves", "saddles_on_the_way": 1, "film's_change": {"furthest_move": "O by 3.52 Å", "move_over_0.5_Å": "2 O, 8 Zn and 2 Ga", "bonds_broken": "1 In–O, 2 Ga–O and 5 Zn–O", "bonds_made": "2 Ga–O and 7 Zn–O"}, "saddle": {"its_unstable_mode_moves_most": "O", "moving_O's_metals": "Ga at 1.85 Å (4 O), Zn at 1.92 Å (4 O), Zn at 2.00 Å (4 O)", "atoms_within_3.5_Å_of_the_moving_O_xyz": "O 0.00 0.00 0.00; Ga 1.58 0.62 -0.74; Zn -1.22 1.10 -0.99; Zn 0.10 -1.93 0.51; O 0.72 2.29 -1.06; O 0.83 -1.26 2.25; Ga -0.17 0.13 2.73; O 2.83 0.15 0.62; O -1.78 -2.35 0.72; O -2.45 -0.02 -2.08; O 1.33 -2.89 -0.55; O -3.20 0.14 0.75; O 2.25 0.22 -2.44; Zn -1.27 -1.27 -2.89; O -1.92 2.84 -0.41", "imaginary_wavenumber_cm⁻¹": 113}, "end": {"metals_about_the_emptied_site": "InGaZn2"}, "end_over_the_start_eV": {"r²SCAN": 0.22, "HSE06": 0.29, "DD-PBE0": 0.34, "HISS": 0.56, "HSE06, relaxed": 0.28}, "barrier_eV": {"r²SCAN": 1.61, "HSE06": 1.69, "DD-PBE0": 1.74, "HISS": 1.86, "HSE06, relaxed": 1.69}, "barrier's_range_across_methods": {"eV": 0.26, "percent_of_their_mean": 15}, "zero-point_change_eV": -0.04, "rates": {"100 °C": {"prefactor_THz": 100.0, "log10_of_the_rate_per_second": {"r²SCAN": -7.7, "HSE06": -8.9, "DD-PBE0": -9.4, "HISS": -11.2, "HSE06, relaxed": -8.8}, "range_in_decades": 3.5}, "250 °C": {"prefactor_THz": 90.0, "log10_of_the_rate_per_second": {"r²SCAN": -1.5, "HSE06": -2.4, "DD-PBE0": -2.8, "HISS": -4.0, "HSE06, relaxed": -2.3}, "range_in_decades": 2.5}, "400 °C": {"prefactor_THz": 86.0, "log10_of_the_rate_per_second": {"r²SCAN": 1.9, "HSE06": 1.3, "DD-PBE0": 0.9, "HISS": 0.0, "HSE06, relaxed": 1.3}, "range_in_decades": 1.9}}}]}, {"charge": "0", "start": {"vacant_O_site_in_the_perfect_film": {"its_metals_(and_how_many_O_each_has)": "Ga at 1.84 Å (4 O), Zn at 1.99 Å (5 O), Zn at 2.01 Å (4 O), Zn at 2.07 Å (4 O)", "Bader_charge_e": -1.31, "electron's_potential_energy_over_the_mean_at_O_eV": -0.13}, "trapped_electrons": {"of_the_highest_filled_level": "Ga with 3 O has 19% (and gains 0.76 e), Zn with 3 O has 14% (and gains 0.35 e), Zn with 4 O has 6% (and gains 0.11 e)", "closest_of_those_metals": "Ga–Zn at 2.52 Å, against 3.23 in the perfect film"}}, "search": "13 relaxations at neighbouring places, 13 NEBs and 16 saddles", "ionising": "It can give electrons to the conduction band. In r²SCAN the lowest such way found has its top 0.73 eV over the start. That is only an upper bound, and has no rate, since the band lies well over its true edge at this k-point. That way is lower than any hop that was found at this charge, so in r²SCAN it would probably ionise first.", "hops": [{"hop": "the vacancy moves", "saddles_on_the_way": 1, "film's_change": {"furthest_move": "O by 3.04 Å", "move_over_0.5_Å": "1 O and 1 Zn", "bonds_broken": "1 Ga–O and 3 Zn–O", "bonds_made": "1 Ga–O and 3 Zn–O"}, "saddle": {"its_unstable_mode_moves_most": "O", "moving_O's_metals": "Zn at 1.93 Å (3 O), Zn at 1.96 Å (4 O), Zn at 1.97 Å (4 O), Ga at 2.19 Å (4 O)", "atoms_within_3.5_Å_of_the_moving_O_xyz": "O 0.00 0.00 0.00; Zn -1.16 0.48 -1.47; Zn 1.32 -1.28 -0.68; Zn 0.49 -0.01 1.91; Ga -1.70 -1.26 0.58; O 1.70 -1.46 1.27; O -1.43 -0.38 2.21; O -2.04 2.01 -0.57; O -0.03 1.60 -2.64; Zn -1.58 -1.94 -1.93; O -0.94 -3.02 0.76; O 0.55 -2.76 -1.74; Zn -0.79 3.31 0.03; O 2.55 -0.80 -2.23", "imaginary_wavenumber_cm⁻¹": 104}, "end": {"trapped_electrons": {"of_the_highest_filled_level": "Zn with 3 O has 13% (and gains 0.38 e), Zn with 3 O has 11% (and gains 0.35 e), Ga with 3 O has 10% (and gains 0.54 e)", "closest_of_those_metals": "Zn–Ga at 2.53 Å, against 2.97 in the perfect film"}, "metals_about_the_emptied_site": "GaZn3"}, "end_over_the_start_eV": {"r²SCAN": -0.31, "HSE06": -0.24, "DD-PBE0": -0.21, "HISS": -0.16, "HSE06, relaxed": -0.24}, "barrier_eV": {"r²SCAN": 1.93, "HSE06": 2.09, "DD-PBE0": 2.15, "HISS": 2.33, "HSE06, relaxed": 2.09}, "barrier's_range_across_methods": {"eV": 0.4, "percent_of_their_mean": 19}, "zero-point_change_eV": -0.04, "rates": {"100 °C": {"prefactor_THz": 11.0, "log10_of_the_rate_per_second": {"r²SCAN": -13.0, "HSE06": -15.2, "DD-PBE0": -16.1, "HISS": -18.4, "HSE06, relaxed": -15.2}, "range_in_decades": 5.4}, "250 °C": {"prefactor_THz": 9.4, "log10_of_the_rate_per_second": {"r²SCAN": -5.6, "HSE06": -7.1, "DD-PBE0": -7.8, "HISS": -9.5, "HSE06, relaxed": -7.2}, "range_in_decades": 3.9}, "400 °C": {"prefactor_THz": 8.9, "log10_of_the_rate_per_second": {"r²SCAN": -1.5, "HSE06": -2.7, "DD-PBE0": -3.2, "HISS": -4.5, "HSE06, relaxed": -2.7}, "range_in_decades": 3.0}}}]}], "note_on_the_runs": "A run of rough relaxations has up to four, with the time of all and the steps of the longest.", "run_times": ["rough r²SCAN relaxations of a search, in our DFT code, 7 runs (153 atoms): 55 to 563 s each on 8 vCPUs (AMD EPYC).", "rough r²SCAN bands, with their saddles and descents, in our DFT code, 40 runs (153 atoms): 162 to 1,735 s each on 8 vCPUs (AMD EPYC, Intel Xeon).", "r²SCAN saddle search and single point, in our DFT code, 5 runs (153 atoms): 232 to 379 s each on 8 vCPUs (AMD EPYC, Intel Xeon).", "single points in HSE06, DD-PBE0, HISS, with the search for lower states, in our DFT code, 6 runs (153 atoms): 34 to 51 s each on one H200.", "HSE06 saddle search and single point, in our DFT code, 3 runs (153 atoms): 22 to 26 s each on one H200.", "r²SCAN relaxation and single point, in our DFT code, 4 runs (153 atoms): 177 to 283 s each on 8 vCPUs (AMD EPYC, Intel Xeon).", "HSE06 relaxation and single point, in our DFT code, 3 runs (153 atoms): 20 to 25 s each on one H200.", "the whole cell's rough r²SCAN force constants, by finite differences, in our DFT code, 4 runs (153 atoms): 127 to 151 s each on one H200.", "single points in HSE06, DD-PBE0, HISS, with the search for lower states, in our DFT code, 2 runs (153 atoms): 51 to 103 s each on one H100.", "HSE06 saddle search and single point, in our DFT code (153 atoms): 25 s on one H100.", "HSE06 relaxation and single point, in our DFT code (153 atoms): 32 s on one H100.", "the whole cell's rough r²SCAN force constants, by finite differences, in our DFT code, 3 runs (153 atoms): 139 to 165 s each on one H100.", "single points in r²SCAN, HSE06, DD-PBE0, HISS, with the search for lower states, in our DFT code, 2 runs (153 atoms): 38 to 62 s each on one H100."]}